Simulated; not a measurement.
{"formula": "KCrZrS4", "space_group": "Pm", "property": "altermagnetism and spin splitting", "method": {"name": "r²SCAN", "program": "dft", "known_error": "Its classing of a given order agreed with a second analysis for all 137 antiferromagnets in our tests, so it is as sure as the calculated order and structure."}, "notes": ["The remaining notes are on the crystal's structure and ground state.", "r²SCAN can choose the wrong magnetic order, or give one to a crystal that really has none."], "caution": "The crystal's structure or ground state is in some doubt; see the notes after the results.", "values": {"is_altermagnet": false, "largest_spin_moment_within_a_sphere_μB": 2.77}, "structure": {"cell": {"a": 6.143, "b": 3.663, "c": 7.861, "beta": 104.99}, "sites": [["K", "1a", 0, 0, 0], ["Cr", "1a", 0.1425, 0, 0.5073], ["Zr", "1b", 0.6427, 0.5, 0.5034], ["S", "1a", 0.53, 0, 0.693], ["S", "1a", 0.7576, 0, 0.3161], ["S", "1b", 0.0533, 0.5, 0.6857], ["S", "1b", 0.2319, 0.5, 0.3274]], "relaxed_in": "r²SCAN", "starting_structure": "a guess, made by putting other elements into another crystal's structure, and relaxing or resizing it with learned potentials"}, "ground_state": {"method": "r²SCAN", "program": "dft", "energy_above_hull_meV_per_atom": 0, "magnetic_order": "antiferromagnetic"}, "notes_on_the_results": {"notes": ["In the calculated order, spins are parallel out to 3.66 Å, and opposed in all of the Cr–Cr pairs at 6.14 Å and in all at 7.15 Å. The real crystal's pattern can be another.", "It isn't an altermagnet, since a translation takes one spin's atoms to the other's, which makes the two spins' bands the same at every k-point. None of the orders that were searched is one.", "The remaining notes are on the crystal's structure and ground state.", "Without a U, the gap in r²SCAN of a compound with moments on an open d shell can be several times too narrow."]}}